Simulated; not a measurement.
{"series": "The size of an interstitial W in crystals with a gap, at the charge +4", "what_changes": "the host", "about": "These values are gathered from the members' own records, and the series may have further members that aren't given here. A pair of members is compared in the methods that have both. The methods disagree on it if two put it in opposite orders, each by more than any stated margin, and it's otherwise too close to tell if one is within that margin. Signs are counted likewise. A percentage is null where the mean size is within the margin. Agreement between methods doesn't show that they're right.", "quantities": [{"quantity": "the relaxation volume with the Fermi level tied to the conduction band's edge, in Å³", "methods_and_checks": ["Plane-wave PAW DFT, from supercells' stresses, with each method on its own lattice. Against measurements, and as a share of their mean size, HSE06 missed the volumes of 12 dopants in Si, Ge, GaAs and diamond by 20% on average, the pressure shifts of 16 levels in Si, Ge, GaAs and InP by 19%, and the traceless dipoles of 6 defects in Si and diamond by 26%, with every clear sign right. Most of those levels' shifts are largely the band's own. No other host was checked, and so no oxide or nitride."], "members": [{"member": "wurtzite GaN", "HSE06": 47.2, "DD-r²SCAN": 46.2, "r²SCAN": 46.6}, {"member": "α-Al2O3", "note": "The search met a lower arrangement of the same atoms, as another defect or with the host rebuilt, so this one is only metastable. The search had doubts of its own about this state, such as a rearranged host or a poor fit to a point charge.", "HSE06": 58.3, "DD-r²SCAN": 56.7, "r²SCAN": 57.9}], "agreement": {"margin": 0.7, "all methods": {"on_each_member's_sign": {"agree": 2, "disagree": 0}, "on_each_pair's_order": {"agree": 1, "disagree": 0}}, "DD-r²SCAN against HSE06": {"on_each_member's_sign": {"agree": 2, "disagree": 0}, "on_each_pair's_order": {"agree": 1, "disagree": 0}, "mean_difference": -1.3, "mean_absolute_difference_as_percent_of_the_mean_size": 2.5, "mean_absolute_difference_in_changes_between_members_as_percent_of_their_mean_size": 5.4}, "r²SCAN against HSE06": {"on_each_member's_sign": {"agree": 2, "disagree": 0}, "on_each_pair's_order": {"agree": 1, "disagree": 0}, "mean_difference": -0.5, "mean_absolute_difference_as_percent_of_the_mean_size": 0.9, "mean_absolute_difference_in_changes_between_members_as_percent_of_their_mean_size": 1.8}}}]}